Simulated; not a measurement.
{"formula": "YOsGeSi", "space_group": "P2_1/m", "property": "Bader charges", "method": {"name": "r²SCAN, with Bader's analysis of the density", "program": "our DFT code", "known_error": "In our tests on over 100 crystals, our DFT code's and VASP's mean charges of an element differed by 0.01 e in the median, and by about 0.3 e at most, in perchlorates, where our DFT code's match a calculation with all the electrons."}, "notes": ["A Bader charge is not an oxidation state: in a salt it's usually smaller, and in an alloy it also counts how the atoms share the space.", "Our own script averages the atoms' charges, and gives any maximum of the density on a bond between two like atoms of a non-metal or metalloid to those atoms.", "Electrons between the atoms, as in an electride, count as an atom's unless the density has a maximum there.", "The values leave out spin–orbit coupling."], "structure": {"cell": {"a": 4.417, "b": 4.139, "c": 8.243, "beta": 100.5}, "sites": [["Y", "2e", 0.1157, 0.25, 0.2109], ["Os", "2e", 0.3793, 0.25, 0.6099], ["Ge", "2e", 0.4193, 0.25, 0.9046], ["Si", "2e", 0.8359, 0.25, 0.5027]], "relaxed_in": "r²SCAN", "starting_structure": "a guess, made by putting other elements into another crystal's structure, and relaxing or resizing it with learned potentials"}, "values": {"mean_charges_e": {"Y": 1.72, "Os": -1.96, "Ge": -0.75, "Si": 1.0}, "mean_basin_volumes_Å3": {"Y": 15.8, "Os": 23.8, "Ge": 24.0, "Si": 10.4}}, "ground_state": {"method": "r²SCAN", "program": "our DFT code", "energy_above_hull_meV_per_atom": 0, "magnetic_order": "none"}, "run_times": {"this_property": ["Our DFT code, r²SCAN single point with Bader charges (8 atoms, 600 k-points): 22 s on 16 vCPUs (Intel Xeon)."]}}